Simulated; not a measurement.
{"formula": "CaPd5Au2", "space_group": "I4/mmm", "property": "Bader charges", "method": {"name": "r²SCAN, with Bader's analysis of the density", "program": "our DFT code", "known_error": "In our tests on over 100 crystals, our DFT code's and VASP's mean charges of an element differed by 0.01 e in the median, and by about 0.3 e at most, in perchlorates, where our DFT code's match a calculation with all the electrons."}, "notes": ["Sites are numbered by element in the order of the structure's list, and are given only where an element's atoms differ by 0.05 e or more.", "A Bader charge is not an oxidation state: in a salt it's usually smaller, and in an alloy it also counts how the atoms share the space.", "Our own script averages the atoms' charges, and gives any maximum of the density on a bond between two like atoms of a non-metal or metalloid to those atoms.", "Electrons between the atoms, as in an electride, count as an atom's unless the density has a maximum there.", "The values leave out spin–orbit coupling."], "structure": {"cell": {"a": 5.784, "c": 7.867}, "sites": [["Ca", "2a", 0, 0, 0], ["Pd", "2b", 0, 0, 0.5], ["Pd", "8f", 0.25, 0.25, 0.25], ["Au", "4c", 0, 0.5, 0]], "relaxed_in": "r²SCAN", "starting_structure": "a guess, made by putting other elements into another crystal's structure, and relaxing or resizing it with learned potentials"}, "values": {"mean_charges_e": {"Ca": 1.34, "Pd": -0.13, "Au": -0.35}, "charges_of_unlike_sites_e": {"Pd1": 0.01, "Pd2": -0.16}, "mean_basin_volumes_Å3": {"Ca": 10.9, "Pd": 16.6, "Au": 19.0}}, "ground_state": {"method": "r²SCAN", "program": "our DFT code", "energy_above_hull_meV_per_atom": 0, "magnetic_order": "none"}, "run_times": {"this_property": ["Our DFT code, r²SCAN single point with Bader charges (8 atoms, 9×9×9 k-mesh): 20 s on 4 vCPUs (AMD EPYC)."]}}